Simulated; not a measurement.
{"subject": "Diffusion of Y along the Σ11 (113)[1-10] symmetric tilt boundary of Ir (fcc)", "series": ["Solutes and the host's own atoms diffusing along the Σ11 (113)[1-10] symmetric tilt boundary of Ir (fcc), in which the moving element changes", "Diffusion of Y along grain boundaries of Ir (fcc), in which the boundary changes", "Diffusion of Y along the Σ11 (113)[1-10] symmetric tilt boundary of metals, in which the host changes"], "method": "Plane-wave PAW r²SCAN, at a cutoff of 570 eV, with no spin–orbit coupling, zero-point energy, tunnelling or entropy. The periodic cell has 154 sites and one defect, 9.0 Å from its images. Its size is fixed, as are the atoms at its second boundary, 12.9 Å away. The perfect crystal's cell has 108 sites, and meshes that are about as dense. A learned potential proposed the defect's forms and the hops between them, some of several atoms at once, within about 4.5 Å of the boundary. An optimiser of ours then relaxed on r²SCAN's forces the forms that might be lowest, and the forms and saddles of the lowest routes, aiming at 0.03 eV/Å, on 4 k-points and with a Gaussian smearing of 0.25 eV. Those runs had no spin. It passed by those of the host's hops that the potential, corrected by the case's DFT results, put about 0.3 eV or more under their route's top. For some lesser hop it found only a path that stays under the route's top, and no saddle. Hops in which atoms pass from site to site in a ring round the cell were left out. Each relaxed hop was traced from end to end, in steps that move no atom by more than about 1 Å, so a short one may have no points but its ends and its top. No frequencies were calculated. Each energy is a single point on 28 k-points, with a search for lower electronic states, extrapolated from a smearing of 0.15 eV. There the program solves a few k-points and interpolates to the rest, and the search's trials take a coarser mesh. The other methods are such single points on r²SCAN's deciding structures, on 28 k-points, scaled to their own volume of Ir: PBEsol (330 eV, lengths × 0.9959) and RPBE (330 eV, lengths × 1.011). Lengths, charges and moments are r²SCAN's. A route is a chain of hops that carries Y on without end, at least partly along the named direction, and its migration barrier is its highest point over that defect's lowest form. A guest and its vacancy or extra atom travel together, within about half the cell's width, so routes on which they part are left out. Each activation energy counts from the lowest state in its own cell, so where the boundary binds the mover it can have a higher one than the crystal and still carry more. An activation energy adds the cost of forming that defect from the lowest state of Y in the same cell, with the host's atoms taken from or given to the perfect crystal.", "known_errors": "In random cases without a gap, a second search, twice as hard and on another potential, changed the easiest direction's value by 0.03 eV on average (2% of the mean value), and by over 0.1 eV in 4 of 32, and the other direction's by 0.02 eV on average (1% of the mean value), and by over 0.1 eV in 3 of 32. In tests, mostly of metals' grain boundaries, a new search in a cell of about twice the area changed the easiest direction's value by 0.15 eV on average (8% of the mean value), and by over 0.1 eV in 7 of 12, and the other direction's by 0.13 eV on average (6% of the mean value), and by over 0.1 eV in 3 of 11. One ordered boundary or interface at 0 K isn't a real one, which is more disordered and has many routes.", "lab_check": "This sort missed its lab check, of activation energies in metals. Differences between guests in one metal were off by 0.41 eV, or 148% of their measured size. Differences between metals' self-diffusion were off by 0.50 eV, or 54% of their measured size. Most guests' measurements are of the triple product, which includes segregation, and were compared with the route's top over the guest in the perfect crystal. The median of three of our higher-energy boundaries stood for a polycrystal. Each was taken in its easiest direction, though a real polycrystal needs the harder ones too.", "clean_boundary": {"method": "r²SCAN", "crystal": "fcc", "sigma": 11, "disorientation_deg": 50.48, "energy_J_m2": 0.605, "excess_volume_A": 0.13, "work_of_separation_J_m2": 5.66, "roomiest_hole_radius_A": 2.08, "roomiest_hole_radius_in_the_bulk_A": 1.92, "repeat_in_coincidence_cells": 1, "found_by": "A search of 2,755 trials on interatomic potentials, ranked by the learned PET-MAD, varied the grains' slide, the boundary's number of atoms and its repeat, at the crystal's composition. r²SCAN relaxed the lowest candidates, and this is the lowest of those that ended soundly, or the simplest that ties with it."}, "in_the_perfect_crystal": [{"defect": "Y on a site", "searched": {"PET-MAD": {"starts": 5, "forms": 1}, "r²SCAN": {"forms": 1}}, "forms": [{"form": "A", "Y": {"neighbours_A": {"Ir": [2.78, 2.78, 2.78, 2.78, 2.78, 2.78, 2.78, 2.78, 2.78, 2.78, 2.78, 2.78]}, "next_atom_beyond_those_A": 3.82, "Voronoi_volume_A3": 15.2, "from_the_nearest_Ir_site_A": 0.0, "Bader_charge_e": 1.62}, "over_the_lowest_form_eV": {"r²SCAN": 0.0}}], "lowest_form_over_the_lowest_state_of_Y_here_eV": {"r²SCAN": 0.0, "PBEsol": 0.0, "RPBE": 0.0}}, {"defect": "Y in place of Ir, with one Ir vacancy", "searched": {"PET-MAD": {"starts": 20, "forms": 5, "paths": 14}, "r²SCAN": {"forms": 2, "paths": 2}}, "forms": [{"form": "A", "Y": {"neighbours_A": {"Ir": [2.71, 2.71, 2.71, 2.71, 2.79, 2.79, 2.9, 2.9, 2.9, 2.9, 3.0]}, "next_atom_beyond_those_A": 3.58, "Voronoi_volume_A3": 17.3, "from_the_nearest_Ir_site_A": 0.29, "Bader_charge_e": 1.67}, "emptiest_Ir_site_before_it_was_emptied": {"neighbours_A": {"Ir": [2.72, 2.72, 2.72, 2.72, 2.72, 2.72, 2.72, 2.72, 2.72, 2.72, 2.72, 2.72]}, "next_atom_beyond_those_A": 3.84, "Voronoi_volume_A3": 14.2}, "nearest_atom_to_that_site_now_A": 2.43, "Y_to_that_A": 2.43, "over_the_lowest_form_eV": {"r²SCAN": 0.0}}, {"form": "B", "Y": {"neighbours_A": {"Ir": [2.78, 2.78, 2.78, 2.78, 2.78, 2.79, 2.79, 2.79, 2.79, 2.79, 2.8, 2.8]}, "next_atom_beyond_those_A": 3.82, "Voronoi_volume_A3": 15.3, "from_the_nearest_Ir_site_A": 0.02, "Bader_charge_e": 1.63}, "emptiest_Ir_site_before_it_was_emptied": {"neighbours_A": {"Ir": [2.72, 2.72, 2.72, 2.72, 2.72, 2.72, 2.72, 2.72, 2.72, 2.72, 2.72, 2.72]}, "next_atom_beyond_those_A": 3.84, "Voronoi_volume_A3": 14.2}, "nearest_atom_to_that_site_now_A": 2.63, "Y_to_that_A": 4.69, "over_the_lowest_form_eV": {"r²SCAN": 0.52}}], "lowest_form_over_the_lowest_state_of_Y_here_eV": {"r²SCAN": 1.2, "PBEsol": 1.44, "RPBE": 1.13}, "main_hops": [{"hop": 1, "between_forms": ["A", "A"], "atoms_that_move_A": [["Y", 2.14]], "Y_at_the_top": {"neighbours_A": {"Ir": [2.57, 2.57, 2.57, 2.57]}, "next_atom_beyond_those_A": 3.03, "Voronoi_volume_A3": 18.9, "Bader_charge_e": 1.68}, "top_over_its_two_ends_eV": {"r²SCAN": [0.85, 0.85]}, "top_over_the_lowest_form_eV": {"r²SCAN": 0.85}}, {"hop": 2, "between_forms": ["A", "B"], "atoms_that_move_A": [["Ir", 2.6]], "Ir_at_the_top": {"neighbours_A": {"Ir": [2.47, 2.48, 2.5, 2.52]}, "next_atom_beyond_those_A": 2.83, "Voronoi_volume_A3": 17.8, "Bader_charge_e": 0.0}, "top_over_its_two_ends_eV": {"r²SCAN": [2.49, 1.97]}, "top_over_the_lowest_form_eV": {"r²SCAN": 2.49}}], "lowest_route_in_any_direction": {"hops_in_a_repeat": 7, "repeat_A": 2.72, "highest_hop": 2, "migration_barrier_eV": {"r²SCAN": 2.49, "PBEsol": 2.62, "RPBE": 2.33}}}, {"defect": "Y as an interstitial, or on a site beside an interstitial Ir atom", "not_calculated": "The learned potential put this defect's forms, and any routes that it found, over 1 eV above another's."}], "at_the_boundary": [{"defect": "Y on a site", "searched": {"PET-MAD": {"starts": 20, "forms": 4}, "r²SCAN": {"forms": 1}}, "forms": [{"form": "A", "Y": {"height_A": 0.0, "neighbours_A": {"Ir": [2.77, 2.78, 2.8, 2.8, 2.8, 2.8, 2.82, 2.82, 2.89, 2.89, 2.9, 2.9]}, "next_atom_beyond_those_A": 3.78, "Voronoi_volume_A3": 16.3, "from_the_nearest_Ir_site_A": 0.13, "Bader_charge_e": 1.67}, "over_the_lowest_form_eV": {"r²SCAN": 0.0}}], "lowest_form_over_the_lowest_state_of_Y_here_eV": {"r²SCAN": 0.56, "PBEsol": 0.28, "RPBE": 0.46}}, {"defect": "Y in place of Ir, with one Ir vacancy", "searched": {"PET-MAD": {"starts": 103, "forms": 88, "paths": 359}, "r²SCAN": {"forms": 13, "paths": 9, "further_tops_looked_at": 2}}, "forms": [{"form": "A", "Y": {"height_A": 0.0, "neighbours_A": {"Ir": [2.65, 2.74, 2.74, 3.02, 3.02, 3.02, 3.02, 3.27, 3.28, 3.28, 3.28]}, "next_atom_beyond_those_A": 3.43, "Voronoi_volume_A3": 20.0, "from_the_nearest_Ir_site_A": 1.29, "Bader_charge_e": 1.8}, "emptiest_Ir_site_before_it_was_emptied": {"height_A": 1.29, "neighbours_A": {"Ir": [2.58, 2.67, 2.67, 2.67, 2.67, 2.68, 2.72, 2.72, 2.76, 2.76, 2.8]}, "next_atom_beyond_those_A": 3.75, "Voronoi_volume_A3": 14.6}, "nearest_atom_to_that_site_now_A": 1.3, "Y_to_that_A": 1.3, "over_the_lowest_form_eV": {"r²SCAN": 0.0}}, {"form": "B", "Y": {"height_A": 0.09, "neighbours_A": {"Ir": [2.75, 2.75, 2.79, 2.82, 2.82, 2.85, 2.85, 2.86, 2.88, 2.89, 2.89]}, "next_atom_beyond_those_A": 3.76, "Voronoi_volume_A3": 17.4, "from_the_nearest_Ir_site_A": 0.12, "Bader_charge_e": 1.68}, "emptiest_Ir_site_before_it_was_emptied": {"height_A": 1.29, "neighbours_A": {"Ir": [2.58, 2.67, 2.67, 2.67, 2.67, 2.68, 2.72, 2.72, 2.76, 2.76, 2.8]}, "next_atom_beyond_those_A": 3.75, "Voronoi_volume_A3": 14.6}, "nearest_atom_to_that_site_now_A": 2.59, "Y_to_that_A": 2.67, "over_the_lowest_form_eV": {"r²SCAN": 1.99}}, {"form": "C", "Y": {"height_A": 1.29, "neighbours_A": {"Ir": [2.68, 2.69, 2.72, 2.73, 2.74, 2.86, 2.94, 2.94, 2.97, 3.07]}, "next_atom_beyond_those_A": 3.52, "Voronoi_volume_A3": 18.2, "from_the_nearest_Ir_site_A": 0.36, "Bader_charge_e": 1.68}, "emptiest_Ir_site_before_it_was_emptied": {"height_A": 2.34, "neighbours_A": {"Ir": [2.67, 2.67, 2.68, 2.72, 2.72, 2.74, 2.74, 2.74, 2.74, 2.74, 2.75, 2.75]}, "next_atom_beyond_those_A": 3.82, "Voronoi_volume_A3": 14.3}, "nearest_atom_to_that_site_now_A": 2.34, "Y_to_that_A": 2.34, "over_the_lowest_form_eV": {"r²SCAN": 2.0}}, {"form": "D", "Y": {"height_A": 1.06, "neighbours_A": {"Ir": [2.57, 2.71, 2.75, 2.78, 2.81, 2.86, 2.93, 2.93, 2.94, 2.97]}, "next_atom_beyond_those_A": 3.39, "Voronoi_volume_A3": 18.1, "from_the_nearest_Ir_site_A": 0.34, "Bader_charge_e": 1.67}, "emptiest_Ir_site_before_it_was_emptied": {"height_A": 0.0, "neighbours_A": {"Ir": [2.72, 2.72, 2.74, 2.74, 2.74, 2.74, 2.76, 2.76, 2.76, 2.76, 2.8, 2.8]}, "next_atom_beyond_those_A": 3.9, "Voronoi_volume_A3": 15.0}, "nearest_atom_to_that_site_now_A": 2.45, "Y_to_that_A": 2.45, "over_the_lowest_form_eV": {"r²SCAN": 2.22}}, {"form": "E", "Y": {"height_A": 1.16, "neighbours_A": {"Ir": [2.6, 2.78, 2.79, 2.8, 2.8, 2.81, 2.81, 2.81, 2.82, 2.82, 2.83]}, "next_atom_beyond_those_A": 3.63, "Voronoi_volume_A3": 16.0, "from_the_nearest_Ir_site_A": 0.14, "Bader_charge_e": 1.63}, "emptiest_Ir_site_before_it_was_emptied": {"height_A": 1.29, "neighbours_A": {"Ir": [2.58, 2.67, 2.67, 2.67, 2.67, 2.68, 2.72, 2.72, 2.76, 2.76, 2.8]}, "next_atom_beyond_those_A": 3.75, "Voronoi_volume_A3": 14.6}, "nearest_atom_to_that_site_now_A": 2.52, "Y_to_that_A": 3.66, "over_the_lowest_form_eV": {"r²SCAN": 2.54}}, {"form": "F", "Y": {"height_A": 1.15, "neighbours_A": {"Ir": [2.6, 2.78, 2.8, 2.8, 2.81, 2.82, 2.82, 2.82, 2.83, 2.83, 2.84]}, "next_atom_beyond_those_A": 3.62, "Voronoi_volume_A3": 16.1, "from_the_nearest_Ir_site_A": 0.14, "Bader_charge_e": 1.63}, "emptiest_Ir_site_before_it_was_emptied": {"height_A": 1.29, "neighbours_A": {"Ir": [2.58, 2.67, 2.67, 2.67, 2.67, 2.68, 2.72, 2.72, 2.76, 2.76, 2.8]}, "next_atom_beyond_those_A": 3.75, "Voronoi_volume_A3": 14.6}, "nearest_atom_to_that_site_now_A": 2.55, "Y_to_that_A": 4.69, "over_the_lowest_form_eV": {"r²SCAN": 2.55}}], "lowest_form_over_the_lowest_state_of_Y_here_eV": {"r²SCAN": 0.0, "PBEsol": 0.0, "RPBE": 0.0}, "main_hops": [{"hop": 1, "between_forms": ["D", "B"], "atoms_that_move_A": [["Y", 2.36]], "Y_at_the_top": {"height_A": 0.62, "neighbours_A": {"Ir": [2.56, 2.57, 2.59, 2.65]}, "next_atom_beyond_those_A": 2.94, "Voronoi_volume_A3": 19.7, "Bader_charge_e": 1.69}, "top_over_its_two_ends_eV": {"r²SCAN": [0.89, 1.13]}, "top_over_the_lowest_form_eV": {"r²SCAN": 3.11}}, {"hop": 2, "between_forms": ["E", "one that isn't listed"], "atoms_that_move_A": [["Ir", 2.45]], "Ir_at_the_top": {"height_A": 0.11, "neighbours_A": {"Ir": [2.5, 2.55, 2.65, 2.71, 2.85], "Y": [2.95]}, "next_atom_beyond_those_A": 3.17, "Voronoi_volume_A3": 18.7, "Bader_charge_e": -0.05}, "top_over_the_lowest_form_eV": {"r²SCAN": 3.5}}, {"hop": 3, "between_forms": ["A", "E"], "atoms_that_move_A": [["Ir", 2.69], ["Y", 1.17]], "Y_at_the_top": {"height_A": 1.1, "neighbours_A": {"Ir": [2.56, 2.71, 2.77, 2.77, 2.82, 2.82, 2.83, 2.85, 2.85, 2.9, 2.9]}, "next_atom_beyond_those_A": 3.47, "Voronoi_volume_A3": 16.1, "Bader_charge_e": 1.63}, "top_over_its_two_ends_eV": {"r²SCAN": [3.57, 1.03]}, "top_over_the_lowest_form_eV": {"r²SCAN": 3.57}}, {"hop": 4, "between_forms": ["F", "C"], "atoms_that_move_A": [["Ir", 2.54]], "Ir_at_the_top": {"height_A": 1.75, "neighbours_A": {"Ir": [2.49, 2.51, 2.52, 2.55]}, "next_atom_beyond_those_A": 2.89, "Voronoi_volume_A3": 17.7, "Bader_charge_e": -0.05}, "top_over_its_two_ends_eV": {"r²SCAN": [1.67, 2.22]}, "top_over_the_lowest_form_eV": {"r²SCAN": 4.22}}], "lowest_route_along_[1-10]": {"hops_in_a_repeat": 5, "repeat_A": {"[1-10]": 2.72, "[33-2]": 0.0}, "highest_hop": 3, "migration_barrier_eV": {"r²SCAN": 3.57, "PBEsol": 3.51, "RPBE": 3.28}}, "lowest_route_along_[33-2]": {"hops_in_a_repeat": 12, "repeat_A": {"[1-10]": 1.36, "[33-2]": 4.51}, "highest_hop": 4, "migration_barrier_eV": {"r²SCAN": 4.22, "PBEsol": 4.26, "RPBE": 3.88}}}, {"defect": "Y as an interstitial, or on a site beside an interstitial Ir atom", "not_calculated": "The learned potential put this defect's forms, and any routes that it found, over 1 eV above another's."}], "result": {"in the perfect crystal": {"carried_in_r²SCAN_by": "Y in place of Ir, with one Ir vacancy", "activation_energy_eV": {"r²SCAN": 3.69, "PBEsol": 4.06, "RPBE": 3.46}}, "along [1-10]": {"carried_in_r²SCAN_by": "Y in place of Ir, with one Ir vacancy", "activation_energy_eV": {"r²SCAN": 3.57, "PBEsol": 3.51, "RPBE": 3.28}}, "along [33-2]": {"carried_in_r²SCAN_by": "Y in place of Ir, with one Ir vacancy", "activation_energy_eV": {"r²SCAN": 4.22, "PBEsol": 4.26, "RPBE": 3.88}}, "segregation_energy_eV_negative_if_bound": {"r²SCAN": -1.31, "PBEsol": -1.03, "RPBE": -1.18}, "easiest_top_over_the_lowest_state_in_the_perfect_crystal_eV": {"r²SCAN": 2.26, "PBEsol": 2.49, "RPBE": 2.11}, "easiest_direction_less_the_perfect_crystal_eV": {"r²SCAN": -0.13, "PBEsol": -0.55, "RPBE": -0.18}, "agreement": "The methods agree on the sign. In r²SCAN, PBEsol and RPBE the activation energy is lower along the boundary. They span 0.42 eV, or 76% of the largest.", "with_the_segregation_energy_counted": {"about": "That difference plus the segregation energy is the change in the activation energy of the flux of Y, while it's dilute and in equilibrium with the perfect crystal. A strongly bound one soon fills its sites, and then gains less.", "easiest_direction_less_the_perfect_crystal_eV": {"r²SCAN": -1.43, "PBEsol": -1.58, "RPBE": -1.35}, "agreement": "The methods agree on the sign. In r²SCAN, PBEsol and RPBE that flux has a lower activation energy along the boundary. They span 0.23 eV, or 15% of the largest."}, "log10_rates": {"about": "The common logarithm of (kT/h) exp(−E/kT), per second, with that activation energy as E. The prefactor is assumed, and entropies and correlation are left out, so it may be off by a few powers of ten.", "at_100_C": {"easiest direction": {"r²SCAN": -35.3, "PBEsol": -34.5, "RPBE": -31.4, "spread": 3.9}, "perfect crystal": {"r²SCAN": -36.9, "PBEsol": -41.9, "RPBE": -33.8, "spread": 8.1}}, "at_400_C": {"easiest direction": {"r²SCAN": -13.6, "PBEsol": -13.1, "RPBE": -11.4, "spread": 2.2}, "perfect crystal": {"r²SCAN": -14.5, "PBEsol": -17.2, "RPBE": -12.8, "spread": 4.4}}}}, "structures": {"of": "Y in place of Ir, with one Ir vacancy, at the boundary, relaxed in r²SCAN", "cell_A": [[9.5158, -4.5086, 0.0], [0.0, 9.0173, 0.0], [0.0, 0.0, 25.7641]], "boundary_at_z_A": 12.88, "symbols": "Ir Ir Ir Ir Ir Ir Ir Ir Ir Ir Ir Ir Ir Ir Ir Ir Ir Ir Ir Ir Ir Ir Ir Ir Ir Ir Ir Ir Ir Ir Ir Ir Ir Ir Ir Ir Ir Ir Ir Ir Ir Ir Ir Ir Ir Ir Ir Ir Ir Ir Ir Ir Ir Ir Ir Ir Ir Ir Ir Ir Ir Ir Ir Ir Ir Ir Ir Ir Ir Ir Ir Ir Ir Ir Ir Ir Ir Ir Ir Ir Ir Ir Ir Ir Ir Ir Ir Ir Ir Ir Ir Ir Ir Ir Ir Ir Ir Ir Ir Ir Ir Ir Ir Ir Ir Ir Ir Ir Ir Ir Ir Ir Ir Ir Ir Ir Ir Ir Ir Ir Ir Ir Ir Ir Ir Ir Ir Ir Ir Ir Ir Ir Ir Ir Ir Ir Ir Ir Ir Ir Ir Ir Ir Ir Ir Ir Ir Ir Ir Ir Ir Ir Y", "lowest_form_A": [[0.68, 2.23, 0.0], [2.04, 0.2, 1.29], [2.04, 0.2, 24.47], [2.04, 6.74, 0.0], [3.4, 4.71, 1.29], [3.4, 4.71, 24.47], [3.4, 2.23, 0.0], [4.76, 0.2, 1.29], [4.76, 0.2, 24.47], [4.76, 6.74, 0.0], [6.12, 4.71, 1.29], [6.12, 4.71, 24.47], [6.12, 2.23, 0.0], [7.48, 0.2, 1.29], [7.48, 0.2, 24.47], [7.48, 6.74, 0.0], [8.84, 4.71, 1.29], [8.84, 4.71, 24.47], [8.84, 2.23, 0.0], [10.2, 0.2, 1.29], [10.2, 0.2, 24.47], [2.04, 2.67, 2.35], [0.68, 0.62, 3.56], [3.39, 3.07, 4.7], [2.04, 1.03, 5.87], [2.04, 3.49, 7.04], [0.69, 1.45, 8.2], [3.38, 3.9, 9.36], [2.04, 1.89, 10.59], [3.55, 2.14, 12.88], [2.04, 1.88, 15.17], [3.38, 3.9, 16.4], [0.69, 1.45, 17.57], [2.04, 3.49, 18.73], [2.04, 1.03, 19.89], [3.4, 3.07, 21.07], [0.68, 0.62, 22.2], [2.04, 2.67, 23.42], [3.4, 7.18, 2.34], [2.04, 5.13, 3.56], [4.76, 7.58, 4.7], [3.4, 5.53, 5.87], [3.4, 7.99, 7.02], [2.04, 5.95, 8.23], [4.76, 8.4, 9.32], [3.38, 6.32, 10.56], [3.43, 8.83, 11.56], [4.72, 6.77, 12.88], [3.43, 8.83, 14.2], [3.38, 6.32, 15.2], [4.76, 8.4, 16.45], [2.04, 5.95, 17.53], [3.4, 7.99, 18.74], [3.4, 5.53, 19.89], [4.76, 7.58, 21.06], [2.04, 5.13, 22.2], [3.4, 7.18, 23.42], [4.76, 2.67, 2.34], [3.4, 0.62, 3.56], [6.11, 3.07, 4.71], [4.75, 1.03, 5.87], [4.75, 3.49, 7.03], [3.39, 1.45, 8.2], [6.12, 3.9, 9.32], [4.75, 1.87, 10.52], [4.76, 4.28, 11.6], [6.16, 2.28, 12.88], [4.77, 4.28, 14.17], [4.75, 1.87, 15.24], [6.12, 3.9, 16.44], [3.39, 1.45, 17.57], [4.75, 3.49, 18.74], [4.75, 1.03, 19.9], [6.11, 3.07, 21.05], [3.4, 0.62, 22.21], [4.76, 2.67, 23.42], [6.12, 7.18, 2.35], [4.76, 5.13, 3.56], [7.49, 7.58, 4.71], [6.12, 5.53, 5.87], [6.12, 7.99, 7.01], [4.76, 5.94, 8.2], [7.48, 8.41, 9.32], [6.11, 6.35, 10.54], [6.11, 8.82, 11.58], [7.44, 6.78, 12.88], [6.11, 8.82, 14.18], [6.11, 6.35, 15.22], [7.48, 8.41, 16.44], [4.76, 5.95, 17.56], [6.12, 7.99, 18.75], [6.12, 5.53, 19.9], [7.49, 7.58, 21.06], [4.76, 5.13, 22.2], [6.12, 7.18, 23.42], [7.48, 2.67, 2.35], [6.12, 0.62, 3.56], [8.84, 3.07, 4.7], [7.48, 1.02, 5.87], [7.48, 3.48, 7.01], [6.12, 1.43, 8.19], [8.84, 3.89, 9.32], [7.49, 1.84, 10.54], [7.49, 4.31, 11.58], [8.87, 2.26, 12.88], [7.49, 4.31, 14.18], [7.49, 1.84, 15.22], [8.84, 3.89, 16.45], [6.11, 1.43, 17.57], [7.48, 3.48, 18.75], [7.48, 1.02, 19.9], [8.84, 3.07, 21.07], [6.12, 0.62, 22.2], [7.48, 2.67, 23.42], [8.84, 7.18, 2.35], [7.48, 5.13, 3.56], [10.2, 7.58, 4.7], [8.84, 5.54, 5.87], [8.84, 8.0, 7.03], [7.48, 5.94, 8.19], [10.22, 8.4, 9.36], [8.84, 6.38, 10.52], [8.83, 8.79, 11.6], [10.05, 6.65, 12.88], [8.83, 8.79, 14.17], [8.85, 6.38, 15.24], [10.22, 8.4, 16.4], [7.48, 5.94, 17.57], [8.84, 8.0, 18.73], [8.84, 5.54, 19.9], [10.2, 7.58, 21.07], [7.48, 5.13, 22.2], [8.84, 7.18, 23.42], [10.2, 2.67, 2.34], [8.84, 0.62, 3.56], [11.56, 3.07, 4.7], [10.2, 1.02, 5.87], [10.2, 3.48, 7.02], [8.84, 1.44, 8.2], [11.56, 3.89, 9.34], [10.22, 1.81, 10.56], [10.16, 4.33, 11.56], [11.56, 2.58, 12.88], [10.17, 4.32, 14.2], [10.22, 1.82, 15.2], [11.56, 3.89, 16.43], [8.84, 1.44, 17.56], [10.2, 3.48, 18.74], [10.2, 1.03, 19.89], [11.56, 3.07, 21.07], [8.84, 0.62, 22.2], [10.2, 2.67, 23.42], [2.04, 4.44, 12.89]], "top_of_the_easiest_route_A": [[0.68, 2.23, 0.0], [2.04, 0.2, 1.29], [2.04, 0.2, 24.47], [2.04, 6.74, 0.0], [3.4, 4.71, 1.29], [3.4, 4.71, 24.47], [3.4, 2.23, 0.0], [4.76, 0.2, 1.29], [4.76, 0.2, 24.47], [4.76, 6.74, 0.0], [6.12, 4.71, 1.29], [6.12, 4.71, 24.47], [6.12, 2.23, 0.0], [7.48, 0.2, 1.29], [7.48, 0.2, 24.47], [7.48, 6.74, 0.0], [8.84, 4.71, 1.29], [8.84, 4.71, 24.47], [8.84, 2.23, 0.0], [10.2, 0.2, 1.29], [10.2, 0.2, 24.47], [2.04, 2.67, 2.34], [0.67, 0.62, 3.56], [3.38, 3.07, 4.7], [2.02, 1.02, 5.87], [2.02, 3.48, 7.04], [0.65, 1.43, 8.18], [3.38, 3.87, 9.34], [2.01, 1.77, 10.52], [3.5, 2.14, 12.87], [2.09, 1.94, 15.15], [3.46, 3.89, 16.54], [0.71, 1.45, 17.56], [2.06, 3.5, 18.75], [2.06, 1.03, 19.9], [3.42, 3.08, 21.08], [0.69, 0.63, 22.21], [2.04, 2.67, 23.42], [3.4, 7.18, 2.34], [2.03, 5.12, 3.56], [4.74, 7.57, 4.69], [3.38, 5.53, 5.87], [3.37, 7.98, 7.01], [2.01, 5.93, 8.21], [4.73, 8.4, 9.31], [3.39, 6.36, 10.53], [3.37, 8.8, 11.59], [4.74, 6.77, 12.88], [3.45, 8.84, 14.2], [3.47, 6.45, 15.3], [4.81, 8.45, 16.46], [2.06, 5.96, 17.57], [3.42, 8.0, 18.76], [3.42, 5.54, 19.9], [4.78, 7.58, 21.07], [2.05, 5.13, 22.21], [3.41, 7.18, 23.42], [4.76, 2.67, 2.34], [3.39, 0.62, 3.56], [6.09, 3.07, 4.7], [4.74, 1.02, 5.86], [4.75, 3.48, 7.0], [3.38, 1.43, 8.19], [6.07, 3.89, 9.36], [4.72, 1.86, 10.55], [4.73, 4.3, 11.77], [6.14, 2.28, 12.9], [2.9, 4.34, 14.12], [4.78, 1.9, 15.24], [6.13, 3.91, 16.43], [3.43, 1.46, 17.6], [4.8, 3.5, 18.76], [4.78, 1.04, 19.91], [6.14, 3.08, 21.08], [3.41, 0.62, 22.21], [4.77, 2.67, 23.42], [6.12, 7.18, 2.34], [4.75, 5.12, 3.56], [7.46, 7.57, 4.7], [6.1, 5.53, 5.86], [6.08, 7.98, 7.0], [4.73, 5.93, 8.2], [7.43, 8.38, 9.31], [6.08, 6.32, 10.56], [6.04, 8.79, 11.59], [7.43, 6.74, 12.9], [6.14, 8.83, 14.18], [6.13, 6.34, 15.23], [7.5, 8.41, 16.44], [4.8, 5.97, 17.57], [6.15, 8.0, 18.76], [6.14, 5.54, 19.9], [7.51, 7.59, 21.06], [4.77, 5.13, 22.21], [6.13, 7.18, 23.42], [7.47, 2.67, 2.35], [6.1, 0.62, 3.55], [8.82, 3.07, 4.7], [7.46, 1.02, 5.86], [7.44, 3.48, 7.02], [6.09, 1.42, 8.19], [8.79, 3.91, 9.31], [7.43, 1.83, 10.54], [7.45, 4.28, 11.62], [8.86, 2.24, 12.9], [7.48, 4.3, 14.19], [7.49, 1.86, 15.22], [8.87, 3.89, 16.43], [6.15, 1.46, 17.59], [7.5, 3.5, 18.75], [7.5, 1.04, 19.9], [8.85, 3.08, 21.06], [6.13, 0.62, 22.21], [7.49, 2.67, 23.43], [8.83, 7.18, 2.34], [7.47, 5.12, 3.55], [10.18, 7.58, 4.7], [8.82, 5.53, 5.86], [8.79, 7.98, 6.99], [7.44, 5.93, 8.19], [10.14, 8.38, 9.3], [8.82, 6.34, 10.53], [8.69, 8.77, 11.59], [10.06, 6.63, 12.88], [8.86, 8.81, 14.16], [8.87, 6.37, 15.23], [10.25, 8.41, 16.41], [7.52, 5.95, 17.57], [8.87, 8.01, 18.74], [8.86, 5.54, 19.9], [10.22, 7.59, 21.06], [7.49, 5.14, 22.21], [8.84, 7.18, 23.42], [10.19, 2.67, 2.34], [8.83, 0.62, 3.56], [11.54, 3.06, 4.7], [10.18, 1.01, 5.87], [10.16, 3.47, 7.01], [8.8, 1.43, 8.19], [11.52, 3.84, 9.32], [10.12, 1.87, 10.49], [10.16, 4.27, 11.59], [11.59, 2.36, 12.94], [10.22, 4.31, 14.2], [10.25, 1.8, 15.21], [11.6, 3.92, 16.44], [8.86, 1.43, 17.56], [10.22, 3.5, 18.74], [10.22, 1.03, 19.9], [11.57, 3.08, 21.07], [8.85, 0.63, 22.21], [10.2, 2.67, 23.42], [1.88, 4.29, 11.78]]}, "run_times": ["search for forms and paths on the learned potential PET-MAD, 12 runs (107 to 154 atoms): 2 to 2,715 s each on 8 vCPUs (AMD EPYC, Intel Xeon).", "search for forms and paths on the learned potential PET-MAD, 2 runs (153 to 155 atoms): 1,198 to 10,269 s each on 16 vCPUs (AMD EPYC).", "force constants on the learned potential PET-MAD, from which DFT's optimiser starts, 9 runs (153 to 154 atoms): 44 to 235 s each on 8 vCPUs (AMD EPYC, Intel Xeon).", "r²SCAN relaxations of forms, paths and saddles in the DFT code, 10 runs (153 to 154 atoms): 17 to 102 s each on one H100.", "r²SCAN single point, with a search for lower electronic states, in the DFT code, 16 runs (107 to 154 atoms): 41 to 98 s each on one H100.", "PBEsol stresses of the perfect crystal, for its lattice, in the DFT code (1 atoms): 5 s on 16 vCPUs (AMD EPYC).", "PBEsol single point, with a search for lower electronic states, in the DFT code, 4 runs (153 to 154 atoms): 27 to 30 s each on one H100.", "RPBE stresses of the perfect crystal, for its lattice, in the DFT code (1 atoms): 5 s on 16 vCPUs (AMD EPYC).", "RPBE single point, with a search for lower electronic states, in the DFT code, 4 runs (153 to 154 atoms): 25 to 50 s each on one H100.", "r²SCAN single point, with a search for lower electronic states, in the DFT code, 2 runs (108 to 154 atoms): 49 to 67 s each on one H200.", "PBEsol single point, with a search for lower electronic states, in the DFT code (154 atoms): 23 s on one H200.", "RPBE single point, with a search for lower electronic states, in the DFT code (154 atoms): 34 s on one H200.", "r²SCAN relaxations of forms, paths and saddles in the DFT code, 5 runs (107 to 108 atoms): 357 to 1,342 s each on 8 vCPUs (AMD EPYC 9755).", "PBEsol single point, with a search for lower electronic states, in the DFT code, 4 runs (107 to 108 atoms): 218 to 273 s each on 8 vCPUs (AMD EPYC, AMD EPYC 9755).", "RPBE single point, with a search for lower electronic states, in the DFT code, 4 runs (107 to 108 atoms): 253 to 452 s each on 8 vCPUs (AMD EPYC, AMD EPYC 9755)."]}